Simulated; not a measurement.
{"material": "P6₃mc AlN(10-10) on P4₂/mnm SnO₂(100)", "family": "junctions of semiconductors and insulators", "design": {"substrate": "SnO2", "film": "AlN", "fit": 1}, "method": "One abrupt interface between two stoichiometric slabs in vacuum, at 0 K, with the film strained to the substrate. Each crystal was relaxed beforehand in r²SCAN+rVV10 in VASP. The learned potential PET-MAD ranked its faces and endings, and with D3 chose the arrangement, and but for a ferromagnet set the film's thinning and inner displacements and each slab's far face, which DFT holds as they are. r²SCAN+rVV10 in our DFT code (PAW, 480 eV, dipole correction) relaxed up to 6 Å on each side of the interface, and the same atoms of each slab alone, for up to three pairs of endings. The values are those of the pair with the highest work of separation less what its two cuts cost in the potential. Band edges are those of the unstrained bulk crystals in HSE06, plus any spin–orbit shift from r²SCAN in VASP, lined up by the atoms' potentials in each slab's middle, and followed to the interface along any field there.", "check_against_measurements": {"summary": "The valence offsets were compared with published measurements on 103 pairs, whatever face was measured, and the conduction offsets on 40, many of them derived from measured gaps. They were 0.91 and 0.93 eV off (root mean square). Half of the valence offsets were within 0.38 eV, but 19 missed by over 1 eV, and the worst by 3.9 eV. Sorted afterwards, those with a face that is said to be made neutral by a partly filled plane, or with a warning of a field, did no better than predicting no change, and those with a gap of over 6 eV were about 1.2 eV off. The work and the dipole are unchecked. About a fifth of the library was added after this comparison: most of its magnets, ordered alloys and semimetals, every crystal of over 24 atoms, and those with Pr, Nd or a noble gas.", "properties": {"valence offset": {"bar": "missed, with a mean error in a change of 0.92 eV, against a bar of 0.35 and 1.76 for predicting no change", "least_change_taken_as_resolved": "0.95 eV"}, "conduction offset": {"bar": "missed, with a mean error in a change of 0.70 eV, against a bar of 0.35 and 1.42 for predicting no change", "least_change_taken_as_resolved": "0.95 eV"}}}, "warnings": ["Nothing tests whether the two crystals would react, or whether this interface could be grown. Other faces, endings or oxygen contents can give very different values."], "substrate": {"formula": "SnO2", "space_group": "P4_2/mnm", "lattice_lengths_A": [4.752, 4.752, 3.205], "face": "(100)", "cells_in_the_ending": 1, "outer_planes_before_relaxing": "O, Sn at 0.9 Å, O at 1.8 Å, O at 2.4 Å", "hse06_gap_eV": 2.85, "spin_orbit_coupling_included": true, "bare_ionisation_energy_eV": 9.28, "bare_electron_affinity_eV": 6.43}, "film": {"formula": "AlN", "space_group": "P6_3mc", "lattice_lengths_A": [3.102, 3.102, 4.972], "face": "(10-10)", "cells_in_the_ending": 1, "outer_planes_before_relaxing": "AlN, AlN at 0.9 Å, AlN at 2.7 Å", "hse06_gap_eV": 5.64, "spin_orbit_coupling_included": false, "bare_ionisation_energy_eV": 6.79, "bare_electron_affinity_eV": 1.14}, "fit": "1 cell of AlN(10-10) on 1 of SnO₂(100), with [1-210] along [001], in 15.2 Å² and 52 atoms; the film is strained by +3.3% and −4.4% in the plane and +0.4% along its normal", "values": {"valence_offset_eV": 0.51, "conduction_offset_eV": 3.3, "work_of_separation_J_per_m2": 2.79, "shortest_distance_across_A": 1.82, "interface_dipole_eV": -1.98, "alignment": "staggered (type II), with the lower conduction edge in SnO₂ and the higher valence edge in AlN"}, "standard_errors": {}, "definitions": {"valence_offset_eV": "The film's valence edge less the substrate's.", "conduction_offset_eV": "The film's conduction edge less the substrate's.", "work_of_separation_J_per_m2": "The energy to part the interface into two relaxed slabs, with the film still strained.", "shortest_distance_across_A": "The shortest distance between an atom of the substrate and one of the film.", "interface_dipole_eV": "How far joining raises the film's levels against the substrate's, from where a common vacuum level puts them."}, "search": ["the learned potential PET-MAD, with D3's dispersion, relaxed 32 placings, and has a work of separation of 2.81 J/m² for this one", "SnO₂ ends, before relaxing and in one cell of its face, in O, Sn at 0.9 Å, O at 1.8 Å, O at 2.4 Å", "AlN ends, before relaxing and in one cell of its face, in AlN, AlN at 0.9 Å, AlN at 2.7 Å"], "other_endings": [], "bonding": "shortest distance across 1.82 Å (Al–O, the film's atom first); contacts within 1.17 times their covalent radii and 0.7 Å of both atoms' shortest: Al–O 6.6 per nm² at 1.82 Å, N–Sn 6.6 per nm² at 2.27 Å", "structure": {"cell_A": [[3.205, 0.0, 0.0], [0.0, 4.752, 0.0], [0.0, 0.0, 50.4]], "symbols": "O Sn O O Sn O O Sn O O Sn O O Sn O O Sn O O Sn O O Sn O Al N Al N Al N Al N Al N Al N Al N Al N Al N Al N Al N Al N Al N Al N", "substrate_atoms": 24, "positions_from_the_learned_potential_A": [[3.2, 1.73, 6.78], [1.6, 2.32, 7.82], [0.0, 3.43, 8.68], [1.6, 0.97, 9.34], [3.2, 0.01, 10.22], [1.6, 3.82, 11.13], [0.0, 1.45, 11.68], [1.6, 2.38, 12.59], [0.0, 3.3, 13.52], [1.6, 0.92, 14.05], [0.0, 0.0, 14.97], [1.6, 3.83, 15.89], [0.0, 1.45, 16.42], [1.6, 2.38, 17.34], [0.0, 3.3, 18.27], [1.6, 0.92, 18.8], [0.0, 0.0, 19.72], [1.6, 3.81, 20.61], [3.2, 1.41, 21.23], [1.6, 2.4, 22.1], [0.01, 3.38, 22.92], [1.56, 0.99, 23.66], [3.18, 4.74, 24.47], [1.72, 3.47, 25.12], [0.94, 0.21, 43.42], [0.94, 3.2, 43.62], [2.54, 2.72, 42.84], [2.54, 0.84, 42.78], [2.54, 0.31, 40.92], [2.54, 3.19, 40.96], [0.94, 2.7, 40.09], [0.94, 0.82, 40.09], [0.94, 0.32, 38.27], [0.94, 3.19, 38.26], [2.54, 2.69, 37.38], [2.54, 0.81, 37.39], [2.54, 0.32, 35.58], [2.54, 3.19, 35.57], [0.94, 2.69, 34.69], [0.94, 0.81, 34.7], [0.94, 0.32, 32.88], [0.94, 3.19, 32.87], [2.54, 2.69, 31.99], [2.54, 0.81, 32.0], [2.55, 0.32, 30.17], [2.52, 3.19, 30.2], [0.91, 2.7, 29.32], [0.96, 0.82, 29.29], [1.0, 0.32, 27.44], [0.83, 3.2, 27.54], [2.4, 2.71, 26.62], [2.67, 0.86, 26.5]], "relaxed_positions_A": [[3.2, 1.73, 6.78], [1.6, 2.32, 7.82], [0.0, 3.43, 8.68], [1.6, 0.97, 9.34], [3.2, 0.01, 10.22], [1.6, 3.82, 11.13], [0.0, 1.45, 11.68], [1.6, 2.38, 12.59], [0.0, 3.3, 13.52], [1.6, 0.92, 14.05], [0.0, 0.0, 14.97], [1.6, 3.83, 15.89], [0.0, 1.45, 16.42], [1.6, 2.38, 17.34], [0.0, 3.3, 18.27], [1.6, 0.92, 18.8], [0.0, 0.0, 19.72], [1.6, 3.8, 20.6], [3.2, 1.41, 21.22], [1.61, 2.39, 22.09], [0.02, 3.39, 22.9], [1.56, 0.98, 23.64], [3.18, 4.74, 24.47], [1.73, 3.47, 25.11], [0.92, 0.22, 43.43], [0.92, 3.21, 43.62], [2.52, 2.72, 42.85], [2.52, 0.84, 42.78], [2.52, 0.31, 40.93], [2.52, 3.19, 40.97], [0.92, 2.71, 40.09], [0.92, 0.82, 40.1], [0.92, 0.32, 38.28], [0.92, 3.19, 38.27], [2.52, 2.7, 37.39], [2.52, 0.82, 37.4], [2.52, 0.32, 35.58], [2.52, 3.19, 35.58], [0.92, 2.7, 34.7], [0.92, 0.82, 34.71], [0.92, 0.32, 32.89], [0.92, 3.19, 32.88], [2.52, 2.7, 32.0], [2.52, 0.82, 32.01], [2.54, 0.32, 30.18], [2.5, 3.2, 30.2], [0.89, 2.7, 29.33], [0.94, 0.82, 29.29], [0.99, 0.33, 27.45], [0.81, 3.2, 27.54], [2.39, 2.71, 26.62], [2.65, 0.86, 26.5]], "largest_force_eV_per_A": 0.052}, "run_times": ["structure search with the learned potential PET-MAD and D3 (52 atoms): 156 s on 16 vCPUs (AMD EPYC).", "r²SCAN+rVV10 potentials and edges of a bulk crystal in our DFT code, 2 runs (4 to 6 atoms): 4 to 6 s each on 16 vCPUs (AMD EPYC, Intel Xeon).", "HSE06 band edges of a bulk crystal in our DFT code, 2 runs (4 to 6 atoms): 5 to 8 s each on 16 vCPUs (AMD EPYC, Intel Xeon).", "r²SCAN+rVV10 relaxation of a slab in our DFT code, 3 runs (24 to 52 atoms): 15 to 122 s each on 16 vCPUs (AMD EPYC, Intel Xeon).", "r²SCAN+rVV10 single point of a slab in our DFT code, 3 runs (24 to 52 atoms): 24 to 98 s each on 16 vCPUs (Intel Xeon)."]}